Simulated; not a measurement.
{"material": "amorphous Si₈₁La₁₉ oxynitride with 16% N", "family": "silicate, aluminate and oxynitride glasses", "design": {"Al": 0, "Mg": 0, "Sr": 0, "La": 19, "Y": 0, "Sc": 0, "Ta": 0, "Ti": 0, "nitrogen": 16}, "nominal_atomic_percent": {"Si": 29.31, "La": 6.87, "O": 53.61, "N": 10.21}, "method": "One small cell of this glass, which a learned potential quenched from the melt. r²SCAN in the DFT code relaxed the atoms without spin, in a cell whose volume the potential had set, and HSE06 was run on the result. A gap lies between a cell's highest filled and lowest empty levels at Γ, so tail and defect states count. The formation energy is from the elements' crystals and O₂ and N₂ molecules, with no correction. The quench is many orders of magnitude faster than any real melt's, and the glass has no hydrogen or pores, so a deposited film may be denser or lighter. This composition may crystallise, unmix or lose nitrogen when it is really melted.", "check_against_measurements": "None of these values has been checked against measurements.", "atoms_in_the_cell": {"La": 6, "N": 8, "O": 43, "Si": 23}, "shows_crystalline_order": false, "formation_energy_ev_per_atom": -2.739, "r2scan_gap_ev": 3.771, "hse06_gap_ev": 5.045, "relaxation": {"converged": true, "steps": 11, "energy_change_ev": -0.158, "largest_force_left_ev_per_angstrom": 0.052}, "structure_from_the_learned_potential": {"cubic_cell_side_angstrom": 10.455, "positions_angstrom": {"La": [[3.608, 4.681, 4.534], [7.925, 5.851, 2.925], [1.199, 9.594, 0.444], [1.685, 7.937, 4.028], [5.562, 5.008, 8.814], [8.94, 10.288, 7.964]], "N": [[6.761, 6.994, 9.542], [2.505, 9.106, 8.799], [8.494, 0.904, 5.715], [7.408, 0.216, 9.914], [9.778, 4.589, 4.164], [10.091, 4.863, 6.94], [8.509, 7.965, 3.915], [7.92, 6.038, 5.639]], "O": [[3.94, 6.581, 8.676], [2.886, 6.34, 2.721], [10.331, 1.949, 3.806], [6.77, 8.508, 1.258], [1.625, 3.731, 2.794], [1.397, 6.714, 8.019], [5.173, 10.119, 5.962], [2.732, 9.668, 2.345], [2.816, 4.811, 0.603], [8.95, 8.586, 10.194], [4.739, 8.895, 10.263], [1.403, 2.594, 0.352], [5.089, 0.505, 1.768], [10.278, 9.914, 4.169], [5.0, 0.234, 8.451], [5.814, 7.583, 5.707], [5.79, 5.528, 4.009], [1.594, 3.184, 5.282], [4.82, 6.554, 0.93], [8.703, 10.078, 1.936], [9.45, 6.291, 9.006], [0.693, 0.914, 6.157], [0.105, 0.878, 9.416], [3.274, 8.371, 5.475], [3.376, 1.717, 6.399], [8.405, 8.537, 6.779], [7.903, 3.482, 5.906], [1.609, 2.589, 8.033], [10.401, 7.278, 5.786], [2.273, 7.253, 0.146], [3.699, 2.672, 1.614], [5.258, 5.074, 6.452], [10.025, 3.589, 9.338], [5.836, 2.086, 5.438], [3.32, 0.655, 10.324], [7.001, 1.699, 7.76], [8.631, 6.191, 0.933], [3.886, 0.937, 4.018], [1.969, 5.814, 5.563], [4.991, 9.013, 3.602], [5.477, 2.185, 10.082], [7.716, 4.426, 8.476], [0.17, 8.372, 2.195]], "Si": [[5.756, 7.725, 0.202], [7.327, 2.002, 6.144], [6.205, 6.014, 5.539], [9.403, 9.057, 3.037], [1.794, 2.078, 6.503], [0.79, 6.116, 6.646], [9.276, 4.754, 8.47], [9.958, 0.852, 4.958], [3.199, 6.311, 1.135], [4.803, 8.72, 5.224], [4.42, 1.537, 0.719], [8.749, 7.582, 5.555], [6.253, 1.065, 9.091], [3.883, 9.88, 9.302], [8.976, 4.665, 5.661], [4.566, 1.074, 5.49], [7.86, 9.573, 0.612], [0.506, 3.431, 3.991], [4.145, 10.213, 2.89], [2.308, 3.469, 1.328], [0.653, 2.402, 9.364], [8.39, 6.98, 10.008], [2.596, 7.414, 8.879]]}}, "structure_relaxed_by_dft": {"cubic_cell_side_angstrom": 10.455, "positions_angstrom": {"La": [[3.613, 4.761, 4.579], [7.959, 5.845, 2.895], [1.245, 9.66, 0.484], [1.593, 7.931, 4.068], [5.569, 4.976, 8.796], [8.929, 10.238, 7.974]], "N": [[6.761, 6.879, 9.627], [2.508, 9.083, 8.776], [8.517, 0.919, 5.769], [7.377, 0.195, 9.899], [9.807, 4.617, 4.167], [10.09, 4.826, 6.946], [8.576, 7.946, 3.898], [7.926, 6.039, 5.633]], "O": [[3.918, 6.541, 8.72], [2.849, 6.36, 2.769], [10.304, 1.98, 3.811], [6.754, 8.495, 1.248], [1.613, 3.713, 2.77], [1.385, 6.68, 8.074], [5.156, 10.09, 5.97], [2.769, 9.665, 2.369], [2.839, 4.84, 0.646], [8.914, 8.578, 10.17], [4.761, 8.876, 10.19], [1.44, 2.621, 0.299], [5.109, 0.514, 1.76], [10.251, 9.947, 4.138], [4.99, 0.265, 8.431], [5.826, 7.574, 5.704], [5.783, 5.538, 3.998], [1.608, 3.192, 5.27], [4.781, 6.609, 1.005], [8.664, 10.078, 1.916], [9.411, 6.273, 8.978], [0.721, 0.9, 6.106], [0.125, 0.881, 9.426], [3.3, 8.341, 5.378], [3.378, 1.707, 6.408], [8.303, 8.558, 6.739], [7.887, 3.489, 5.844], [1.569, 2.587, 7.992], [10.369, 7.303, 5.886], [2.259, 7.281, 0.183], [3.691, 2.656, 1.584], [5.251, 5.089, 6.429], [10.006, 3.585, 9.354], [5.832, 2.074, 5.485], [3.338, 0.629, 10.312], [7.032, 1.713, 7.783], [8.758, 6.218, 0.964], [3.921, 0.929, 4.029], [1.953, 5.846, 5.615], [5.079, 9.048, 3.589], [5.477, 2.194, 10.079], [7.707, 4.372, 8.44], [0.186, 8.437, 2.16]], "Si": [[5.74, 7.699, 0.209], [7.337, 2.017, 6.161], [6.217, 6.014, 5.514], [9.397, 9.078, 3.0], [1.795, 2.069, 6.474], [0.765, 6.118, 6.696], [9.254, 4.736, 8.468], [9.95, 0.871, 4.952], [3.174, 6.35, 1.188], [4.831, 8.707, 5.181], [4.427, 1.519, 0.705], [8.724, 7.596, 5.553], [6.255, 1.071, 9.08], [3.887, 9.864, 9.261], [8.979, 4.666, 5.649], [4.574, 1.054, 5.508], [7.829, 9.556, 0.6], [0.513, 3.443, 3.989], [4.189, 10.212, 2.893], [2.313, 3.481, 1.316], [0.637, 2.402, 9.342], [8.406, 6.955, 10.039], [2.591, 7.389, 8.918]]}}, "run_times": ["a learned potential's quench at 7 K/ps in LAMMPS, 4 melts to a run, 4 runs (398 to 401 atoms): 2,347 to 4,456 s each on 4 vCPUs (AMD EPYC).", "a learned potential's quench of 6 small cells in LAMMPS (80 atoms): 271 s on 4 vCPUs (AMD EPYC).", "r²SCAN relaxation, 6 runs (80 to 83 atoms): 36 to 140 s each on 16 vCPUs (Intel Xeon).", "r²SCAN single point, 6 runs (80 to 83 atoms): 7 to 24 s each on 16 vCPUs (Intel Xeon).", "HSE06 single point, 6 runs (80 to 83 atoms): 11 to 31 s each on 16 vCPUs (AMD EPYC, Intel Xeon)."]}